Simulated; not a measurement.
{"property": "local vibrational modes of a defect", "host": "α-Al₂O₃", "formula": "Al2O3", "defect": "C on a site of O paired with Ge on a site of Al", "symbol": "C_O–Ge_Al", "charge": "0", "space_group_of_the_host": "R-3c", "series": ["Local modes of C on a site of O paired with another defect, in α-Al₂O₃", "Local modes of C_O–Ge_Al in α-Al₂O₃, by charge", "Local modes of C_O–Ge_Al(0) across hosts"], "method": "Every value is calculated by DFT, and not measured, in the plane-wave PAW program VASP 6.6.1, and is in the meta-GGA r²SCAN unless it's under another method's name. The cell has 80 sites, on the lattice of r²SCAN in our DFT code, with one mean-value k-point, a cutoff of 500 eV and the PAW files Al, C_GW_new, Ge_d and O_GW_new. Each run began with a rough one in PBEsol. The form and spin that it starts from were the lowest at this charge in HSE06, in a search of many sites, shapes and spins in our DFT code, on an earlier build, in which this charge is stable for some Fermi levels. That leaves out states whose carrier spreads into the host's bands. Such a search misses a lower form in about 4% of cases. r²SCAN relaxed that start, and moved the light atom (C#1) by ±0.02 Å along three axes. The other force constants began as the perfect supercell's in r²SCAN, with guessed springs for new bonds. Those that a local mode needs were then calculated, by further moves along it, until at least 95% of it lay along calculated moves. That analysis is by our own code. To compare methods, the screened hybrid HSE06 and the GGAs PBEsol and RPBE were each set to relax the defect in that cell, and to move it there along the highest of those modes, up to three (only the highest of a degenerate set), allowing for a small change in their shape. All keep that one lattice. Each method's own would change its values. There is no dispersion term, spin–orbit coupling, temperature or zero-point expansion of the lattice.", "lab_check": "For modes of heavier atoms, r²SCAN passed a check against 45 measured lines in semiconductors, with none in an oxide. It found no mode for one. Its harmonic values of the rest were 2.0% off on average and 9% at worst, and its changes between defects in one host were 8% off, with the right sign in 269 of the 270 that were over 3%. HSE06 was about 2% off, and PBEsol and RPBE 3 to 4% too low. Over both H and heavier atoms, 45 isotope shifts were 4.6% off. Most of the measured lines were read in abstracts, reviews and tables, and no mode in a gap of the host's bands was among them.", "known_error": "In 95 defects in oxides, nitrides and other crystals with wide gaps, a cell of about twice this size changed local modes by 0.5% on average and 2.6% at most, but for one that relaxed otherwise. A 2×2×2 k-mesh changed those of about 120 defects by 0.2% on average and 3% at most. Harder PAW files at 950 eV changed 115 defects' modes by 0.5% on average and 7% at most. Moving every atom changed three defects' by at most 0.2%. A mode near a band's edge can count as local in one cell and not in another, and one can be missed if it's weakly localised, above all in a gap, or if it lies mostly on a displaced neighbour. Under 1,000 cm⁻¹ HSE06's values, which come from its forces, are now and then rough. ", "definitions": "A local mode here lies outside the perfect crystal's phonon bands (over 1% above their top, or in a gap and 2.5% clear of them), and has at least 30% of its kinetic energy on the light atoms and their neighbours. The defect's other atoms may have modes of their own, which are given apart, and only where they were calculated and lie over 2% above the bands. The point group is that of the atoms within about 3 Å of the defect, to 0.05 Å. Modes that it makes degenerate are given as one, at their mean, since the cell's shape and its k-points can split them, and can lower the point group too. Wavenumbers are harmonic unless they're called anharmonic, and are for each element's commonest isotope. Whether a mode shows in infrared absorption or Raman scattering isn't calculated. A light atom's force constants and own wavenumbers are with every other atom held, along its three principal axes, and aren't lines of a spectrum. Its quartiles are those of the wavenumbers among which its kinetic energy along that axis is shared once all atoms move. Inside the host's bands these are rough, since they rest mostly on the perfect crystal's force constants, and are no sharp lines. A small v is a vacancy.", "structure_in_r²SCAN": {"shape": "One Ge lies on a 6-fold site of Al, with 1 C at 1.83 Å and 5 O at 1.88 to 2.09 Å. One C lies on a 4-fold site of O, with 1 Ge at 1.83 Å and 3 Al at 1.91 to 2.02 Å. Those two atoms are 1.83 Å apart.", "point_group": "C1", "atoms_Å": {"C#1": "0.000 0.000 0.000", "Ge#2": "-0.749 1.474 0.775", "Al#3": "1.674 0.107 -0.908", "Al#4": "-0.817 -1.295 1.289", "Al#5": "-0.718 -1.333 -1.339"}, "largest_force_left_eV/Å": 0.003}, "electrons_in_r²SCAN": {"net_spin_μB": 1, "moments_in_the_atoms'_spheres_μB": {"C#1": 0.44}, "least_gap_within_one_spin_at_the_k_point_eV": 2.21, "energies_of_other_net_spins_above_it_unrelaxed_eV": {"3 μB": 5.34}}, "top_of_the_host's_phonon_bands_in_r²SCAN": "877 cm⁻¹, from the force constants of a perfect cell of 190 sites. Those lack the long-range field of the longest longitudinal optical waves, which may lie higher, or in a gap. Without that field a gap among the optical bands can also close, and a mode in it then isn't listed.", "local_modes": [{"r²SCAN_wavenumber_cm⁻¹": 984, "degeneracy": 1, "lies": "12% above the host's phonon bands", "shares_of_its_kinetic_energy": {"C#1": 0.85, "Al#3": 0.04, "Ge#2": 0.04}, "moves_for_a_longest_of_1": {"C#1": "0.56 -0.59 -0.58", "Ge#2": "-0.04 0.07 0.04", "Al#3": "-0.13 0.00 0.08", "Al#5": "0.01 0.04 0.03"}, "changes_of_bonds_with_those_moves": {"C#1–Ge#2": 1.04, "C#1–Al#3": -0.89, "C#1–Al#4": 0.23, "C#1–Al#5": -0.63}, "direction_of_C#1's_move": "55° from the c axis", "isotopes_in_r²SCAN": [{"change": "¹³C in place of ¹²C at C#1", "wavenumber_cm⁻¹": 951, "shift_cm⁻¹": -32.5}], "by_method_cm⁻¹": {"r²SCAN": 984, "HSE06": 982, "PBEsol": 967, "RPBE": 979}, "methods'_range_as_%_of_their_mean": 1.8}], "light_atoms_in_r²SCAN": [{"atom": "C#1", "neighbours_Å": {"Ge#2": 1.826, "Al#3": 1.908, "Al#4": 2.002, "Al#5": 2.021}, "principal_axes": [{"axis": "0.52 -0.64 -0.56", "force_constant_eV/Å²": 37.9, "own_wavenumber_cm⁻¹": 927, "quartiles_cm⁻¹": [980, 980, 980]}, {"axis": "0.67 0.72 -0.19", "force_constant_eV/Å²": 25.6, "own_wavenumber_cm⁻¹": 762, "quartiles_cm⁻¹": [740, 830, 860]}, {"axis": "-0.53 0.27 -0.80", "force_constant_eV/Å²": 12.1, "own_wavenumber_cm⁻¹": 523, "quartiles_cm⁻¹": [420, 490, 600]}]}], "bonds_by_method_Å": {"C#1–Ge#2": {"r²SCAN": 1.826, "HSE06": 1.829, "PBEsol": 1.825, "RPBE": 1.827}}, "host_crystal": {"primitive_cell_Å": ["-4.7596 0.0000 0.0000", "2.3798 -4.1219 0.0000", "-2.3798 1.3740 4.3321"], "supercell_matrices": {"80 sites": [[-2, -2, 0], [-2, 0, 0], [0, 0, -2]]}}, "run_times": ["r²SCAN relaxation, force constants and local modes, in VASP, in the small cell (80 atoms): 3,518 s on 16 vCPUs (Intel Xeon).", "HSE06 relaxation and displacements, in VASP, in the small cell (80 atoms): 1,107 s on 32 vCPUs (AMD EPYC).", "PBEsol relaxation and displacements, in VASP, in the small cell (80 atoms): 230 s on 16 vCPUs (AMD EPYC).", "RPBE relaxation and displacements, in VASP, in the small cell (80 atoms): 349 s on 16 vCPUs (AMD EPYC).", "r²SCAN single point at another spin, in VASP, in the small cell (80 atoms): 150 s on 16 vCPUs (AMD EPYC)."]}